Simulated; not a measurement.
{"material": "amorphous Si₇₆Y₁₃Ti₆La₅ oxide", "family": "silicate, aluminate and oxynitride glasses", "design": {"Al": 0, "Mg": 0, "Sr": 0, "La": 5, "Y": 13, "Sc": 0, "Ta": 0, "Ti": 6, "nitrogen": 0}, "nominal_atomic_percent": {"Si": 26.12, "Y": 4.47, "Ti": 2.06, "La": 1.72, "O": 65.64}, "method": "One small cell of this glass, which a learned potential quenched from the melt. r²SCAN in the DFT code relaxed the atoms without spin, in a cell whose volume the potential had set, and HSE06 was run on the result. A gap lies between a cell's highest filled and lowest empty levels at Γ, so tail and defect states count. The formation energy is from the elements' crystals and O₂ and N₂ molecules, with no correction. The quench is many orders of magnitude faster than any real melt's, and the glass has no hydrogen or pores, so a deposited film may be denser or lighter. This composition may crystallise or unmix when it is really melted.", "check_against_measurements": "None of these values has been checked against measurements.", "atoms_in_the_cell": {"La": 1, "O": 52, "Si": 21, "Ti": 2, "Y": 3}, "shows_crystalline_order": false, "formation_energy_ev_per_atom": -3.067, "r2scan_gap_ev": 4.347, "hse06_gap_ev": 5.713, "relaxation": {"converged": true, "steps": 11, "energy_change_ev": -0.129, "largest_force_left_ev_per_angstrom": 0.048}, "structure_from_the_learned_potential": {"cubic_cell_side_angstrom": 10.584, "positions_angstrom": {"La": [[0.284, 7.998, 3.397]], "O": [[2.879, 2.207, 5.088], [9.823, 3.882, 0.839], [0.791, 6.41, 7.744], [1.755, 7.701, 5.614], [2.657, 0.206, 9.398], [8.706, 4.213, 8.955], [1.088, 9.973, 2.905], [6.482, 4.287, 3.396], [4.574, 0.573, 0.784], [2.683, 7.089, 3.262], [8.618, 9.874, 10.357], [8.112, 7.241, 9.84], [0.59, 3.625, 9.16], [9.923, 2.316, 5.154], [5.288, 3.142, 5.311], [4.062, 8.75, 4.82], [6.198, 9.009, 9.579], [5.436, 6.703, 8.5], [4.17, 2.138, 7.483], [8.215, 9.046, 7.905], [3.478, 2.565, 10.066], [5.495, 1.906, 2.838], [7.224, 5.178, 7.166], [8.087, 2.575, 6.988], [9.22, 1.832, 9.931], [1.93, 1.074, 1.036], [7.253, 1.135, 1.035], [5.503, 3.92, 8.921], [2.211, 5.715, 10.381], [9.89, 0.817, 1.614], [7.959, 5.406, 1.56], [1.163, 4.158, 4.724], [6.105, 9.901, 2.601], [3.594, 8.468, 8.912], [9.607, 4.612, 6.251], [7.461, 1.959, 4.502], [9.384, 4.369, 3.525], [8.828, 0.16, 6.026], [8.731, 8.607, 2.853], [3.067, 10.121, 6.871], [3.161, 4.401, 8.061], [4.968, 0.563, 5.523], [3.979, 6.181, 5.459], [3.046, 3.846, 2.894], [1.078, 2.065, 3.18], [5.42, 5.5, 1.187], [9.957, 8.266, 6.136], [1.134, 8.969, 8.007], [5.401, 9.0, 7.096], [7.453, 8.688, 5.312], [0.015, 6.141, 2.042], [6.421, 6.905, 3.213]], "Si": [[9.513, 4.976, 2.002], [5.864, 0.699, 1.79], [4.094, 3.195, 8.731], [8.569, 9.176, 6.36], [8.427, 4.15, 7.291], [8.74, 0.741, 0.475], [6.207, 2.813, 3.952], [4.249, 1.979, 5.877], [0.75, 7.801, 6.932], [0.842, 0.802, 2.207], [10.164, 3.898, 4.882], [3.181, 7.366, 4.778], [7.843, 8.761, 9.462], [2.108, 3.063, 3.917], [8.543, 1.693, 5.681], [2.59, 9.611, 8.333], [9.776, 3.342, 9.901], [3.196, 1.065, 0.077], [5.174, 8.281, 8.547], [6.531, 5.544, 2.381], [4.413, 9.726, 6.051]], "Ti": [[7.118, 8.604, 3.478], [1.616, 5.136, 8.851]], "Y": [[5.121, 5.177, 6.876], [6.851, 5.524, 9.801], [3.182, 5.573, 1.714]]}}, "structure_relaxed_by_dft": {"cubic_cell_side_angstrom": 10.584, "positions_angstrom": {"La": [[0.257, 8.009, 3.392]], "O": [[2.904, 2.137, 5.042], [9.848, 3.891, 0.839], [0.837, 6.435, 7.731], [1.749, 7.729, 5.598], [2.663, 0.225, 9.403], [8.749, 4.247, 8.959], [1.085, 9.947, 2.775], [6.507, 4.286, 3.461], [4.554, 0.594, 0.795], [2.674, 7.039, 3.261], [8.588, 9.903, 10.336], [8.012, 7.276, 9.957], [0.626, 3.644, 9.155], [9.926, 2.29, 5.208], [5.288, 3.102, 5.329], [4.022, 8.771, 4.764], [6.16, 9.069, 9.534], [5.411, 6.683, 8.576], [4.133, 2.115, 7.47], [8.203, 8.939, 7.918], [3.507, 2.59, 10.044], [5.502, 1.923, 2.833], [7.281, 5.272, 7.211], [8.05, 2.648, 6.98], [9.228, 1.855, 9.904], [1.901, 1.185, 1.007], [7.23, 1.184, 0.99], [5.535, 3.903, 8.843], [2.214, 5.703, 10.355], [9.859, 0.833, 1.593], [7.98, 5.392, 1.609], [1.187, 4.099, 4.756], [6.148, 9.929, 2.577], [3.58, 8.475, 8.916], [9.621, 4.622, 6.24], [7.473, 1.929, 4.514], [9.429, 4.324, 3.535], [8.78, 0.182, 6.148], [8.671, 8.541, 2.789], [3.085, 10.112, 6.883], [3.189, 4.419, 8.035], [4.998, 0.523, 5.548], [3.977, 6.229, 5.497], [3.013, 3.811, 2.877], [1.035, 2.027, 3.201], [5.431, 5.447, 1.224], [9.975, 8.305, 6.134], [1.13, 8.995, 8.016], [5.353, 8.861, 7.042], [7.498, 8.703, 5.281], [0.046, 6.126, 2.066], [6.39, 6.899, 3.219]], "Si": [[9.541, 4.972, 2.025], [5.865, 0.715, 1.78], [4.112, 3.199, 8.689], [8.566, 9.171, 6.387], [8.445, 4.202, 7.3], [8.719, 0.772, 0.445], [6.219, 2.794, 3.979], [4.255, 1.93, 5.873], [0.769, 7.834, 6.925], [0.815, 0.806, 2.159], [10.187, 3.857, 4.902], [3.168, 7.369, 4.764], [7.791, 8.775, 9.484], [2.101, 3.013, 3.914], [8.526, 1.704, 5.732], [2.586, 9.624, 8.345], [9.81, 3.359, 9.899], [3.187, 1.109, 0.074], [5.15, 8.269, 8.55], [6.546, 5.523, 2.412], [4.398, 9.683, 6.034]], "Ti": [[7.107, 8.593, 3.462], [1.649, 5.149, 8.822]], "Y": [[5.173, 5.227, 6.873], [6.866, 5.509, 9.823], [3.174, 5.544, 1.727]]}}, "run_times": ["a learned potential's quench at 7 K/ps in LAMMPS, 4 melts to a run, 4 runs (399 to 401 atoms): 3,864 to 3,896 s each on 4 vCPUs (AMD EPYC).", "a learned potential's quench of 6 small cells in LAMMPS (79 atoms): 203 s on 4 vCPUs (AMD EPYC).", "r²SCAN relaxation, 6 runs (79 to 81 atoms): 48 to 97 s each on 16 vCPUs (AMD EPYC).", "r²SCAN single point, 6 runs (79 to 81 atoms): 7 to 12 s each on 16 vCPUs (AMD EPYC).", "HSE06 single point, 6 runs (79 to 81 atoms): 14 to 25 s each on 16 vCPUs (AMD EPYC)."]}